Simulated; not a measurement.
{"formula": "Ga2Al2As2O9", "space_group": "Pbam", "property": "effective masses", "method": {"name": "r²SCAN without spin–orbit coupling or phonons, as the bare bands' conductivity masses, averaged over each edge's carriers at 300 K", "program": "The DFT code and BoltzTraP2 26.3.1", "known_error": "We have no test on bands as narrow as its holes', whose masses depend strongly on the functional, and whose real carriers often hop as small polarons, while in our tests the electrons' masses of 12 semiconductors were 8% off HSE06's."}, "notes": ["A carrier's mass is the harmonic mean over directions.", "The distance to the next band is the least at one k-point, among the states within 0.1 eV of the edge.", "Coordinates of k are in the reciprocal axes of the conventional cell.", "The remaining notes are on the crystal's structure and ground state.", "The gap in r²SCAN is typically 20 to 30% too narrow, by our tests."], "values": {"electron_mass_mₑ": 0.8, "electron_masses_by_direction_mₑ": {"along a": 0.57, "along c": 0.75, "along b": 1.5}, "electron_density_of_states_mass_mₑ": 0.85, "effective_density_of_conduction_states_at_300_K_per_cm3": 2e+19, "conduction_bottom_at": "zone-boundary point k = (0, 0, 0.5)", "distance_to_the_next_conduction_band_eV": 0.81, "hole_mass_mₑ": 4.6, "hole_masses_by_direction_mₑ": {"along b": 2.5, "along a": 6.1, "along c": 13}, "hole_density_of_states_mass_mₑ": 6.9, "effective_density_of_valence_states_at_300_K_per_cm3": 4.5e+20, "valence_top_at": "near k = (0, 0.09, 0)", "distance_to_the_next_valence_band_eV": 0.0}, "structure": {"cell": {"a": 7.787, "b": 7.935, "c": 5.645}, "sites": [["Ga", "4g", 0.1559, 0.3376, 0], ["Al", "4e", 0, 0, 0.245], ["As", "4h", 0.1892, 0.6851, 0.5], ["O", "2c", 0, 0.5, 0], ["O", "4g", 0.1177, 0.8988, 0], ["O", "4h", 0.1354, 0.9082, 0.5], ["O", "8i", 0.1501, 0.1942, 0.2664]], "relaxed_in": "r²SCAN", "starting_structure": "a guess, made by putting other elements into another crystal's structure, and relaxing or resizing it with learned potentials"}, "ground_state": {"method": "r²SCAN", "program": "dft", "energy_above_hull_meV_per_atom": 0, "magnetic_order": "none"}, "run_times": {"this_property": ["r²SCAN single point with band energies, 6 runs (30 atoms, 24 k-points): from 10 s (bands at 39 k-points) to 42 s (bands at 320 k-points) on 16 vCPUs (AMD EPYC), summing to 2.5 min.", "r²SCAN single point with band energies (30 atoms, 24 k-points, bands at 1 k-point): 12 s on 4 vCPUs (AMD EPYC).", "BoltzTraP2, band interpolation and Boltzmann transport (30 atoms, 6 bands, 557 irreducible k-points): 15 s on 4 vCPUs (AMD EPYC).", "Together these used 42 vCPU-minutes."]}}